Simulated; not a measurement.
{"formula": "AlAtBr6", "space_group": "P2_1", "property": "orbital make-up of the electronic states", "method": {"name": "r²SCAN+rVV10, with Löwdin's projections of the states", "program": "our DFT code", "known_error": "In our tests on 61 crystals, our DFT code and VASP agreed within 0.05 eV on a centre and 1 point on a share nine times in ten, but another choice of orbitals often changes a share by 10 to 60% of itself, and typically moves a centre by 0.1 eV, or by 0.3 for an early metal's d and 0.7 for a metal's p."}, "notes": ["Our DFT code projects the states on free atoms' orbitals, made orthogonal by Löwdin's method, and our own script averages over energy, so counts and shares are approximate.", "A shell's centre is the mean energy of the middle 80% of its filled states, over all its element's atoms, and its marks are the means around their 10% and 90% points. Its count includes its share of the bonds, so a formally empty shell has one too.", "Energies are from the valence-band top, and states are counted down to −17 eV. A shell may have gaps between its marks, so its centre is a mean and needn't be a level. Weight in a distant band can pull a mark far out, and the centre too.", "The shares of the highest filled and the lowest empty state are means over any states that are degenerate with them. Those within 0.3 eV can differ, since a flatter band nearby can outweigh that state.", "The rest of the states lies in shells that aren't named, such as most elements' outer s, or in no orbital, as between the atoms.", "These states are calculated without spin–orbit coupling, which would split At 6p and Br 4p.", "The remaining notes are on the crystal's structure and ground state.", "Nearly all the compounds of At from which the hull is built are copies of like elements' compounds, so a missing competing phase is likelier than usual.", "Spin–orbit coupling, left out unless a result names it, is strong in At. In our r²SCAN tests it raised four astatides' formation energies by 0.2 eV per At atom, lowered KAtF₄'s by as much, and narrowed the astatides' gaps by up to 0.9 eV.", "The gap of a halide in r²SCAN+rVV10 is typically 25 to 35% too narrow, by our tests.", "With spin–orbit coupling a gap in r²SCAN+rVV10 is usually too narrow, so it needn't be nearer the real one than the gap without."], "structure": {"cell": {"a": 6.382, "b": 11.591, "c": 7.437, "beta": 97.4}, "sites": [["Al", "2a", 0.0889, 0, 0.0201], ["At", "2a", 0.5208, 0.8453, 0.6969], ["Br", "2a", 0.1903, 0.1292, 0.8185], ["Br", "2a", 0.198, 0.8116, 0.9553], ["Br", "2a", 0.205, 0.0418, 0.3155], ["Br", "2a", 0.1741, 0.397, 0.4913], ["Br", "2a", 0.306, 0.7103, 0.4612], ["Br", "2a", 0.2829, 0.4925, -0.0071]], "relaxed_in": "r²SCAN+rVV10", "starting_structure": "a guess, made by putting other elements into another crystal's structure, with its cell estimated from like compounds, by learned potentials and a fit to DFT's volumes"}, "values": {"filled_shells": {"Al 3p": {"electrons_per_atom": 1.6, "centre_eV": null, "lower_mark_eV": null, "upper_mark_eV": -2.2}, "At 6p": {"electrons_per_atom": 4.1, "centre_eV": -3.42, "lower_mark_eV": null, "upper_mark_eV": -0.3}, "Br 4p": {"electrons_per_atom": 5.3, "centre_eV": -1.93, "lower_mark_eV": -4.3, "upper_mark_eV": -0.7}}, "shares_within_0.3_eV_of_the_valence_band_top_percent": {"Br 4p": 66, "At 6p": 33, "the rest": 1}, "shares_within_0.3_eV_of_the_conduction_band_bottom_percent": {"Br 4p": 48, "At 6p": 46, "Al 3p": 1, "the rest": 5}, "shares_of_the_highest_filled_state_percent": {"Br 4p": 70, "At 6p": 29, "the rest": 1}, "shares_of_the_lowest_empty_state_percent": {"Br 4p": 49, "At 6p": 45, "Al 3p": 1, "the rest": 6}}, "ground_state": {"method": "r²SCAN+rVV10", "program": "our DFT code", "energy_above_hull_meV_per_atom": 0, "magnetic_order": "none"}, "notes_on_the_results": {"notes": ["Part of Al 3p lies far down, among the s bands, which pull its lower mark down to −14.6 eV, and can pull its centre too, which comes out at −7.04 eV, so neither is given as a value.", "Part of At 6p lies far down, among the s bands, which pull its lower mark down to −7.1 eV, so that isn't given as a value."]}, "run_times": {"this_property": ["Our DFT code, r²SCAN+rVV10 single point with density of states (16 atoms, 48 k-points, 360-point k-mesh for the density of states): 54 s on 16 vCPUs (AMD EPYC)."]}}